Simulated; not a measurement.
{"material": "P6/mmm MgB₂(10-11) on Fm-3m PbS(100)", "family": "metals on semiconductors and insulators", "design": {"substrate": "PbS", "film": "MgB2", "fit": 1}, "method": "One abrupt interface between two stoichiometric slabs in vacuum, at 0 K, with the film strained to the substrate. Indices are on the axes of each space group's standard setting. Each crystal was relaxed beforehand in r²SCAN+rVV10 in VASP. The learned potential PET-MAD ranked its faces and endings, and with D3 chose the arrangement, and but for magnetic metals and some other magnets set the film's thinning and inner displacements and each slab's far face, which DFT holds as they are. r²SCAN+rVV10 in our DFT code (PAW, 480 eV, dipole correction) relaxed up to 6 Å on each side of the interface, and the same atoms of each slab alone, for up to three pairs of endings. The values are those of the pair with the highest work of separation less the cost of its two cuts, which is the potential's less what the bare slabs gain in DFT. Band edges are those of the unstrained bulk crystals in HSE06, plus any spin–orbit shift, lined up by the atoms' potentials in each slab's middle, and followed to the interface along any field there. The spin–orbit shifts of PbS are HSE06's own, on that build. They're how far the whole zone's edges move, against the mean potential, when the coupling is turned on.", "check_against_measurements": {"summary": "The barriers were compared with published measurements on 249 pairs, whatever face was measured and with a pair's two barriers related by its measured gap, and were 0.45 eV off for electrons and 0.53 for holes (root mean square), with the largest misses on wide gaps. Their differences between two substrates under one metal beat predicting none, though for electrons only narrowly without the gaps of over 5 eV, but those between two metals on one substrate didn't: they were 0.44 eV off against 0.38, though 70% of those measured at 0.2 eV or more had the right sign. The works were compared with those of 62 pairs, mostly from liquid drops on ceramics or glass and then raised by 28% (the median by which the solid metals' calculated surface energies exceed their liquids' measured surface tensions), and were 0.76 J/m² too high on average, most of all on nitrides, SiC and diamond, and their differences were worse than predicting none (1.04 against 0.54 J/m²). The dipole is unchecked. Where two metals' barriers were calculated to differ by 0.65 eV or more, the measured difference was typically a third of that, so a ranking of metals is the calculation's, and may not hold in real contacts. The 25 electron barriers that were calculated at 0.6 eV or less, with 1.5 eV or more for holes, were 0.5 eV too low on average. About a fifth of the library was added after this comparison: most of its magnets, ordered alloys and semimetals, every crystal of over 24 atoms, and those with Pr, Nd or a noble gas. Eleven electron barriers with those metals, seven of them Cr's, were then 0.77 eV off, or 0.43 without Cr on BN, which was 2.2 eV too low. Three more were stopped unfinished.", "properties": {"electron barrier": {"bar": "missed, with an error in a change of substrate of 0.63 eV, against a bar of 0.40 and 1.31 for predicting no change", "least_change_taken_as_resolved": "0.65 eV"}, "hole barrier": {"bar": "missed, with an error in a change of substrate of 0.80 eV, against a bar of 0.40 and 1.71 for predicting no change", "least_change_taken_as_resolved": "0.8 eV"}}, "failed": {"a barrier's change between two metals on one substrate": "an error of 0.44 eV, against a bar of 0.40 and 0.38 for predicting no change", "work of separation": "an error in a change of 1.04 J/m², against a bar of 0.45 and 0.54 for predicting no change"}}, "known_limit": "Against measurements of liquid metals on crystals with a gap, this method's works of separation did worse than predicting no change. They are those of ideal, clean faces, and can be many times the measured ones, above all on diamond, SiC and nitrides. Our DFT code often warns that a k-mesh, which is shifted off Γ, lacks the crystal's symmetry. For 107 bulk crystals with that warning, the HSE06 gaps were within 0.1 eV of VASP's. Its effect on the slabs is untested.", "warnings": ["Nothing tests how far the two crystals would react in time, or whether this interface could be grown. Other faces, endings or oxygen contents can give very different values."], "caution": "Some of these results are doubtful; see the notes after them.", "substrate": {"formula": "PbS", "space_group": "Fm-3m", "lattice_lengths_A": [5.944, 5.944, 5.944], "face": "(100)", "cells_in_the_ending": 1, "outer_planes_before_relaxing": "PbS, PbS at 3.0 Å", "on_the_relaxed_bare_face": "each element's outermost atom lies at a depth of 0.0 Å for Pb and 0.0 Å for S", "hse06_gap_eV": 0.3, "r2scan_rvv10_gap_without_spin_orbit_coupling_eV": 0.59, "spin_orbit_coupling_included": true, "bare_ionisation_energy_eV": 4.4, "bare_electron_affinity_eV": 4.1}, "film": {"formula": "MgB2", "space_group": "P6/mmm", "lattice_lengths_A": [3.068, 3.068, 3.491], "face": "(10-11)", "cells_in_the_ending": 1, "outer_planes_before_relaxing": "B, Mg at 0.4 Å, B at 0.7 Å, B at 2.1 Å", "on_the_relaxed_bare_face": "each element's outermost atom lies at a depth of 0.0 Å for B and 0.2 Å for Mg", "note": "The lattice lengths are the unstrained crystal's, and the bare levels the strained film's.", "bare_work_function_eV": 3.57}, "fit": "4 cells of MgB₂(10-11) on 3 of PbS(100), with [1-210] along [001], in 53.0 Å² and 120 atoms; the film is strained by +1.6% and −3.1% in the plane and −0.2% along its normal", "values": {"electron_barrier_eV": null, "hole_barrier_eV": null, "work_of_separation_J_per_m2": 1.36, "shortest_distance_across_A": 1.94, "interface_dipole_eV": null}, "standard_errors": {"electron_barrier_eV": null, "hole_barrier_eV": null, "interface_dipole_eV": null}, "definitions": {"electron_barrier_eV": "The substrate's conduction edge less the Fermi level.", "hole_barrier_eV": "The Fermi level less the substrate's valence edge.", "work_of_separation_J_per_m2": "The energy to part the interface into two relaxed slabs, with the film still strained.", "shortest_distance_across_A": "The shortest distance between an atom of the substrate and one of the film.", "interface_dipole_eV": "How far joining raises the film's levels against the substrate's, from where a common vacuum level puts them.", "standard_errors": "Rough allowances for tied endings, a field in a slab, charge in r²SCAN's bands or a semimetal's gap on the k-mesh. They aren't statistical, and leave out the method's own error."}, "search": ["the learned potential PET-MAD, with D3's dispersion, relaxed 32 placings, and has a work of separation of 1.47 J/m² for this one", "PbS ends, before relaxing and in one cell of its face, in PbS, PbS at 3.0 Å", "MgB₂ ends, before relaxing and in one cell of its face, in B, Mg at 0.4 Å, B at 0.7 Å, B at 2.1 Å"], "other_endings": [], "bonding": "shortest distance across 1.94 Å (B–S, the film's atom first); contacts within 1.17 times their covalent radii and 0.7 Å of both atoms' shortest: B–S 3.8 per nm² at 1.94–1.97 Å, B–Pb 3.8 per nm² at 2.39–2.52 Å, Mg–S 3.8 per nm² at 2.53–2.54 Å, Mg–Pb 1.9 per nm² at 3.13 Å", "structure": {"cell_A": [[4.203, 4.203, 0.0], [-8.407, 4.203, 0.0], [0.0, 0.0, 48.0]], "symbols": "Pb S Pb S Pb S Pb S Pb S Pb S Pb S Pb S Pb S Pb S Pb S Pb S Pb S Pb S Pb S Pb S Pb S Pb S Pb S Pb S Pb S Pb S Pb S Pb S B Mg B B Mg B B Mg B B Mg B B Mg B B Mg B B Mg B B Mg B B Mg B B Mg B B Mg B B Mg B B Mg B B Mg B B Mg B B Mg B B Mg B B Mg B B Mg B B Mg B B Mg B B Mg B B Mg B B Mg B", "substrate_atoms": 48, "positions_from_the_learned_potential_A": [[-2.1, 6.31, 6.76], [-4.2, 4.21, 6.81], [-4.2, 4.2, 9.58], [-2.1, 6.3, 9.54], [-2.1, 6.3, 12.69], [-4.2, 4.2, 12.69], [-4.2, 4.2, 15.66], [-2.1, 6.3, 15.66], [-2.1, 6.3, 18.64], [-4.2, 4.2, 18.64], [-4.2, 4.2, 21.61], [-2.1, 6.3, 21.61], [-2.1, 6.27, 24.58], [-4.28, 4.25, 24.58], [-3.9, 3.59, 27.34], [-1.92, 6.33, 27.43], [-6.3, 6.31, 6.76], [0.01, 0.01, 6.81], [-4.2, 8.4, 9.58], [-6.3, 6.3, 9.54], [2.1, 2.1, 12.69], [0.0, 0.0, 12.69], [-0.0, 0.0, 15.66], [2.1, 2.1, 15.66], [2.1, 2.1, 18.64], [-0.0, 0.0, 18.64], [-0.0, 0.0, 21.61], [-6.3, 6.3, 21.61], [2.07, 2.15, 24.5], [4.09, 4.16, 24.46], [-7.66, 4.42, 28.0], [-5.22, 5.74, 28.62], [-2.1, 2.1, 6.76], [0.01, 4.21, 6.81], [0.0, 4.2, 9.58], [-2.1, 2.1, 9.54], [-2.1, 2.1, 12.69], [-0.0, 4.2, 12.69], [-0.0, 4.2, 15.66], [-2.1, 2.1, 15.66], [-2.1, 2.1, 18.64], [-0.0, 4.2, 18.64], [-0.0, 4.2, 21.61], [-2.1, 2.1, 21.61], [-2.03, 1.99, 24.44], [0.08, 4.32, 24.44], [-0.68, 3.64, 27.98], [1.4, 5.42, 28.76], [-1.29, 3.95, 41.24], [-1.67, 6.43, 41.11], [0.1, 4.67, 40.86], [0.88, 3.88, 39.33], [-1.59, 4.25, 38.9], [-1.93, 6.7, 38.64], [-1.17, 5.93, 37.22], [0.61, 4.15, 36.86], [-1.83, 4.49, 36.53], [-1.07, 3.72, 35.13], [-1.39, 6.15, 34.78], [0.37, 4.38, 34.44], [-3.05, 5.7, 33.02], [-1.3, 3.95, 32.71], [-1.62, 6.37, 32.33], [-0.85, 5.59, 30.91], [-3.22, 5.95, 30.44], [-1.52, 4.18, 30.3], [-3.39, 1.85, 41.24], [-3.77, 4.33, 41.11], [-2.0, 2.57, 40.86], [-1.22, 1.78, 39.33], [-3.69, 2.15, 38.9], [-4.04, 4.59, 38.64], [-3.27, 3.83, 37.22], [-1.49, 2.05, 36.86], [-3.93, 2.39, 36.53], [-3.17, 1.62, 35.13], [-3.5, 4.05, 34.78], [-1.73, 2.28, 34.44], [-5.15, 3.6, 33.02], [-3.39, 1.85, 32.71], [-3.74, 4.29, 32.29], [-2.95, 3.51, 30.87], [-5.42, 3.83, 30.57], [-3.68, 2.12, 30.27], [-5.49, 6.06, 41.24], [2.54, 4.33, 41.11], [-4.11, 6.77, 40.86], [-3.32, 5.98, 39.33], [-5.79, 6.35, 38.9], [2.27, 4.59, 38.64], [3.03, 3.83, 37.22], [-3.59, 6.25, 36.86], [2.37, 2.39, 36.53], [-5.27, 5.82, 35.13], [2.81, 4.05, 34.8], [-3.82, 6.47, 34.43], [1.15, 3.6, 33.07], [-5.47, 6.03, 32.74], [2.58, 4.27, 32.38], [3.36, 3.49, 30.97], [0.91, 3.81, 30.67], [-5.81, 6.35, 30.34], [-7.6, 3.95, 41.24], [0.44, 2.22, 41.11], [-6.21, 4.67, 40.86], [-5.43, 3.88, 39.33], [-7.9, 4.25, 38.9], [0.17, 2.49, 38.64], [0.93, 1.73, 37.22], [-5.69, 4.15, 36.86], [0.27, 0.28, 36.53], [-7.37, 3.72, 35.13], [0.71, 1.95, 34.81], [-5.92, 4.38, 34.43], [-0.95, 1.5, 33.07], [-7.59, 3.92, 32.73], [0.48, 2.17, 32.4], [1.24, 1.39, 30.98], [-1.13, 1.71, 30.63], [-7.85, 4.18, 30.39]], "relaxed_positions_A": [[-2.1, 6.31, 6.76], [-4.2, 4.21, 6.81], [-4.2, 4.2, 9.58], [-2.1, 6.3, 9.54], [-2.1, 6.3, 12.69], [-4.2, 4.2, 12.69], [-4.2, 4.2, 15.66], [-2.1, 6.3, 15.66], [-2.1, 6.3, 18.64], [-4.2, 4.2, 18.64], [-4.2, 4.2, 21.61], [-2.1, 6.3, 21.61], [-2.11, 6.27, 24.52], [-4.3, 4.26, 24.54], [-3.87, 3.6, 27.25], [-1.85, 6.27, 27.36], [-6.3, 6.31, 6.76], [0.01, 0.01, 6.81], [-4.2, 8.4, 9.58], [-6.3, 6.3, 9.54], [2.1, 2.1, 12.69], [0.0, 0.0, 12.69], [0.0, 0.0, 15.66], [2.1, 2.1, 15.66], [2.1, 2.1, 18.64], [0.0, 0.0, 18.64], [0.0, 0.0, 21.61], [-6.3, 6.3, 21.61], [2.06, 2.14, 24.5], [4.11, 4.18, 24.45], [-7.65, 4.22, 28.04], [-5.2, 5.73, 28.64], [-2.1, 2.1, 6.76], [0.01, 4.21, 6.81], [0.0, 4.2, 9.58], [-2.1, 2.1, 9.54], [-2.1, 2.1, 12.69], [0.0, 4.2, 12.69], [0.0, 4.2, 15.66], [-2.1, 2.1, 15.66], [-2.1, 2.1, 18.64], [0.0, 4.2, 18.64], [0.0, 4.2, 21.61], [-2.1, 2.1, 21.61], [-2.03, 1.99, 24.46], [0.05, 4.3, 24.42], [-0.69, 3.71, 28.0], [1.4, 5.44, 28.77], [-1.29, 3.95, 41.36], [-1.67, 6.42, 41.24], [0.1, 4.66, 40.98], [0.88, 3.88, 39.45], [-1.59, 4.25, 39.02], [-1.94, 6.69, 38.77], [-1.17, 5.93, 37.35], [0.61, 4.14, 36.99], [-1.83, 4.48, 36.66], [-1.07, 3.72, 35.25], [-1.39, 6.14, 34.88], [0.39, 4.37, 34.5], [-3.06, 5.72, 33.11], [-1.3, 3.95, 32.75], [-1.62, 6.37, 32.37], [-0.85, 5.6, 30.96], [-3.23, 5.94, 30.44], [-1.5, 4.18, 30.34], [-3.39, 1.85, 41.36], [-3.77, 4.32, 41.24], [-2.01, 2.56, 40.98], [-1.23, 1.78, 39.45], [-3.69, 2.14, 39.02], [-4.04, 4.59, 38.77], [-3.28, 3.82, 37.35], [-1.49, 2.04, 36.99], [-3.93, 2.38, 36.66], [-3.17, 1.62, 35.25], [-3.49, 4.04, 34.87], [-1.71, 2.26, 34.5], [-5.17, 3.62, 33.11], [-3.39, 1.85, 32.75], [-3.73, 4.29, 32.34], [-2.95, 3.51, 30.92], [-5.41, 3.84, 30.56], [-3.67, 2.12, 30.3], [-5.5, 6.05, 41.36], [2.54, 4.32, 41.24], [-4.11, 6.76, 40.98], [-3.33, 5.98, 39.45], [-5.8, 6.35, 39.02], [2.27, 4.59, 38.77], [3.03, 3.82, 37.35], [-3.59, 6.25, 36.99], [2.37, 2.38, 36.66], [-5.27, 5.82, 35.25], [2.82, 4.04, 34.89], [-3.81, 6.46, 34.49], [1.12, 3.62, 33.15], [-5.48, 6.03, 32.77], [2.58, 4.27, 32.41], [3.35, 3.49, 31.02], [0.92, 3.83, 30.68], [-5.82, 6.35, 30.37], [-7.6, 3.95, 41.36], [0.43, 2.22, 41.24], [-6.21, 4.66, 40.98], [-5.43, 3.88, 39.45], [-7.9, 4.25, 39.02], [0.17, 2.49, 38.77], [0.93, 1.72, 37.35], [-5.7, 4.14, 36.99], [0.27, 0.28, 36.66], [-7.37, 3.72, 35.25], [0.72, 1.93, 34.89], [-5.91, 4.36, 34.49], [-0.97, 1.51, 33.14], [-7.59, 3.92, 32.77], [0.49, 2.17, 32.43], [1.24, 1.4, 31.02], [-1.14, 1.72, 30.62], [-7.84, 4.18, 30.42]], "largest_force_eV_per_A": 0.049}, "notes_on_the_results": {"warnings": ["Spin–orbit coupling may close or invert PbS's gap, so its edges may be out by a few tenths of an eV.", "The joined cell has rearranged, moving an atom of S in PbS by 1.7 Å, and another search could end elsewhere.", "The comparison with measurements had no search of the whole zone, and took every spin–orbit shift from r²SCAN, so it doesn't test how the edges of PbS are found here."], "why_null": "Values of electron_barrier_eV, hole_barrier_eV and interface_dipole_eV that aren't known to be sound are left out."}, "run_times": ["structure search with the learned potential PET-MAD and D3 (120 atoms): 139 s on 16 vCPUs (Intel Xeon).", "r²SCAN+rVV10 potentials and edges of a bulk crystal in our DFT code (2 atoms): 5 s on 16 vCPUs (AMD EPYC).", "HSE06 band edges of a bulk crystal in our DFT code (2 atoms): 8 s on 16 vCPUs (AMD EPYC).", "r²SCAN+rVV10 relaxation of a slab in our DFT code, 3 runs (48 to 120 atoms): 34 to 180 s each on 16 vCPUs (AMD EPYC).", "r²SCAN+rVV10 single point of a slab in our DFT code, 3 runs (48 to 120 atoms): 54 to 218 s each on 16 vCPUs (AMD EPYC, Intel Xeon).", "HSE06 band edges of PbS, at listed points and over the zone, in our DFT code (2 atoms): 9 s on 16 vCPUs (AMD EPYC).", "HSE06 band edges of PbS over the zone, without and with spin–orbit coupling, each started from r²SCAN, in our DFT code (2 atoms): 54 s on 16 vCPUs (Intel Xeon)."]}